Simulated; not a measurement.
{"material": "P4₂/mnm MoO₂(001) on Fm-3m YN(100)", "family": "metals on semiconductors and insulators", "design": {"substrate": "YN", "film": "MoO2 P4_2/mnm", "fit": 1}, "method": "One abrupt interface between two stoichiometric slabs in vacuum, at 0 K, with the film strained to the substrate. Indices are on the axes of each space group's standard setting. Each crystal was relaxed beforehand in r²SCAN+rVV10 in VASP. The learned potential PET-MAD ranked its faces and endings, and with D3 chose the arrangement, and but for magnetic metals and some other magnets set the film's thinning and inner displacements and each slab's far face, which DFT holds as they are. r²SCAN+rVV10 in our DFT code (PAW, 480 eV, dipole correction) relaxed up to 6 Å on each side of the interface, and the same atoms of each slab alone, for up to three pairs of endings. The values are those of the pair with the highest work of separation less the cost of its two cuts, which is the potential's less what the bare slabs gain in DFT. Band edges are those of the unstrained bulk crystals in HSE06, plus any spin–orbit shift from r²SCAN in VASP, lined up by the atoms' potentials in each slab's middle, and followed to the interface along any field there.", "check_against_measurements": {"summary": "The barriers were compared with published measurements on 249 pairs, whatever face was measured and with a pair's two barriers related by its measured gap, and were 0.45 eV off for electrons and 0.53 for holes (root mean square), with the largest misses on wide gaps. Their differences between two substrates under one metal beat predicting none, though for electrons only narrowly without the gaps of over 5 eV, but those between two metals on one substrate didn't: they were 0.44 eV off against 0.38, though 70% of those measured at 0.2 eV or more had the right sign. The works were compared with those of 62 pairs, mostly from liquid drops on ceramics or glass and then raised by 28% (the median by which the solid metals' calculated surface energies exceed their liquids' measured surface tensions), and were 0.76 J/m² too high on average, most of all on nitrides, SiC and diamond, and their differences were worse than predicting none (1.04 against 0.54 J/m²). The dipole is unchecked. Where two metals' barriers were calculated to differ by 0.65 eV or more, the measured difference was typically a third of that, so a ranking of metals is the calculation's, and may not hold in real contacts. The 25 electron barriers that were calculated at 0.6 eV or less, with 1.5 eV or more for holes, were 0.5 eV too low on average. About a fifth of the library was added after this comparison: most of its magnets, ordered alloys and semimetals, every crystal of over 24 atoms, and those with Pr, Nd or a noble gas. Eleven electron barriers with those metals, seven of them Cr's, were then 0.77 eV off, or 0.43 without Cr on BN, which was 2.2 eV too low. Three more were stopped unfinished.", "properties": {"electron barrier": {"bar": "missed, with an error in a change of substrate of 0.63 eV, against a bar of 0.40 and 1.31 for predicting no change", "least_change_taken_as_resolved": "0.65 eV"}, "hole barrier": {"bar": "missed, with an error in a change of substrate of 0.80 eV, against a bar of 0.40 and 1.71 for predicting no change", "least_change_taken_as_resolved": "0.8 eV"}}, "failed": {"a barrier's change between two metals on one substrate": "an error of 0.44 eV, against a bar of 0.40 and 0.38 for predicting no change", "work of separation": "an error in a change of 1.04 J/m², against a bar of 0.45 and 0.54 for predicting no change"}}, "known_limit": "Against measurements of liquid metals on crystals with a gap, this method's works of separation did worse than predicting no change. They are those of ideal, clean faces, and can be many times the measured ones, above all on diamond, SiC and nitrides. Our DFT code often warns that a k-mesh, which is shifted off Γ, lacks the crystal's symmetry. For 107 bulk crystals with that warning, the HSE06 gaps were within 0.1 eV of VASP's. Its effect on the slabs is untested.", "warnings": ["MoO₂ is taken to have no magnetic order, and so has no spin here, whether or not r²SCAN would give it a moment.", "Nothing tests how far the two crystals would react in time, or whether this interface could be grown. Other faces, endings or oxygen contents can give very different values."], "caution": "Some of these results are doubtful; see the notes after them.", "substrate": {"formula": "YN", "space_group": "Fm-3m", "lattice_lengths_A": [4.887, 4.887, 4.887], "face": "(100)", "cells_in_the_ending": 1, "outer_planes_before_relaxing": "YN, YN at 2.4 Å", "on_the_relaxed_bare_face": "each element's outermost atom lies at a depth of 0.0 Å for Y and 0.0 Å for N", "hse06_gap_eV": 1.06, "r2scan_rvv10_gap_without_spin_orbit_coupling_eV": 0.55, "spin_orbit_coupling_included": true, "bare_ionisation_energy_eV": 3.98, "bare_electron_affinity_eV": 2.92}, "film": {"formula": "MoO2", "space_group": "P4_2/mnm", "lattice_lengths_A": [4.912, 4.912, 2.706], "face": "(001)", "cells_in_the_ending": 1, "outer_planes_before_relaxing": "MoO₂, MoO₂ at 1.4 Å, MoO₂ at 2.7 Å", "on_the_relaxed_bare_face": "each element's outermost atom lies at a depth of 0.0 Å for O and 0.2 Å for Mo", "note": "The lattice lengths are the unstrained crystal's, and the bare levels the strained film's.", "bare_work_function_eV": 4.24}, "fit": "1 cell of MoO₂(001) on 2 of YN(100), with [010] along [001], in 23.9 Å² and 67 atoms; the film is strained by −0.5% and −0.5% in the plane and +0.8% along its normal", "values": {"electron_barrier_eV": 0.05, "hole_barrier_eV": 1.02, "work_of_separation_J_per_m2": 2.13, "shortest_distance_across_A": 1.93, "interface_dipole_eV": 1.28}, "standard_errors": {"electron_barrier_eV": 0.2, "hole_barrier_eV": 0.2, "interface_dipole_eV": 0.2}, "definitions": {"electron_barrier_eV": "The substrate's conduction edge less the Fermi level.", "hole_barrier_eV": "The Fermi level less the substrate's valence edge.", "work_of_separation_J_per_m2": "The energy to part the interface into two relaxed slabs, with the film still strained.", "shortest_distance_across_A": "The shortest distance between an atom of the substrate and one of the film.", "interface_dipole_eV": "How far joining raises the film's levels against the substrate's, from where a common vacuum level puts them.", "standard_errors": "Rough allowances for tied endings, a field in a slab, charge in r²SCAN's bands or a semimetal's gap on the k-mesh. They aren't statistical, and leave out the method's own error."}, "search": ["the learned potential PET-MAD, with D3's dispersion, relaxed 32 placings, and has a work of separation of 2.11 J/m² for this one", "YN ends, before relaxing and in one cell of its face, in YN, YN at 2.4 Å", "MoO₂ ends, before relaxing and in one cell of its face, in MoO₂, MoO₂ at 1.4 Å, MoO₂ at 2.7 Å"], "other_endings": [], "bonding": "shortest distance across 1.93 Å (Mo–N, the film's atom first); contacts within 1.17 times their covalent radii and 0.7 Å of both atoms' shortest: Mo–N 4.2 per nm² at 1.93 Å, O–Y 16.8 per nm² at 2.66–2.70 Å", "structure": {"cell_A": [[3.455, 3.455, 0.0], [-3.455, 3.455, 0.0], [0.0, 0.0, 48.0]], "symbols": "Y N Y N Y N Y N Y N Y N Y N Y N Y N Y N Y N Y N Y N Y N Y N Y N Y N Y N Y N Y N Mo O O Mo O O Mo O O Mo O O Mo O O Mo O O Mo O O Mo O O Mo O O", "substrate_atoms": 40, "positions_from_the_learned_potential_A": [[-1.73, 5.18, 6.55], [3.45, 3.45, 6.58], [-3.45, 3.46, 8.93], [1.72, 1.73, 8.91], [1.73, 1.73, 11.38], [-0.0, 3.46, 11.38], [3.46, 3.46, 13.83], [-1.73, 5.18, 13.83], [1.73, 1.73, 16.27], [-0.0, 3.46, 16.27], [0.0, 0.0, 18.71], [1.73, 1.73, 18.71], [1.73, 1.73, 21.16], [-0.0, 3.46, 21.16], [0.0, 0.0, 23.6], [1.73, 1.73, 23.6], [-1.72, 5.18, 26.04], [-0.01, 3.46, 26.07], [-0.01, 0.02, 28.54], [1.73, 1.73, 28.58], [1.73, 5.18, 6.55], [-0.0, 3.45, 6.58], [0.0, 3.46, 8.93], [1.72, 5.18, 8.91], [1.73, 5.18, 11.38], [3.46, 3.46, 11.38], [-0.0, 3.46, 13.83], [1.73, 5.18, 13.83], [1.73, 5.18, 16.27], [3.46, 3.46, 16.27], [0.0, 3.46, 18.71], [1.73, 5.18, 18.71], [1.73, 5.18, 21.16], [3.46, 3.46, 21.16], [0.0, 3.46, 23.6], [1.73, 5.18, 23.6], [-1.73, 1.73, 26.04], [-3.45, 3.46, 26.07], [0.01, 3.47, 28.54], [1.73, 5.13, 28.23], [1.73, 1.8, 41.2], [-0.12, 1.8, 41.45], [0.12, 5.26, 41.45], [-1.73, 1.8, 40.09], [1.72, 3.32, 40.03], [-1.72, 3.72, 40.04], [1.73, 1.79, 38.74], [-0.21, 1.79, 38.75], [0.21, 5.25, 38.75], [-1.73, 1.79, 37.51], [1.73, 3.28, 37.33], [-1.72, 3.76, 37.33], [1.73, 1.8, 35.92], [-0.22, 1.79, 35.92], [0.23, 5.25, 35.92], [-1.73, 1.8, 34.47], [1.73, 3.33, 34.61], [-1.73, 3.72, 34.6], [1.73, 1.8, 33.34], [-0.2, 1.79, 33.2], [0.21, 5.24, 33.2], [-1.73, 1.79, 31.9], [1.73, 3.26, 31.86], [-1.73, 3.78, 31.87], [1.73, 1.78, 30.6], [-0.23, 1.81, 30.52], [0.23, 5.27, 30.52]], "relaxed_positions_A": [[-1.73, 5.18, 6.55], [3.45, 3.45, 6.58], [-3.45, 3.46, 8.93], [1.72, 1.73, 8.91], [1.73, 1.73, 11.38], [0.0, 3.46, 11.38], [3.46, 3.46, 13.83], [-1.73, 5.18, 13.83], [1.73, 1.73, 16.27], [0.0, 3.46, 16.27], [0.0, 0.0, 18.71], [1.73, 1.73, 18.71], [1.73, 1.73, 21.16], [0.0, 3.46, 21.16], [0.0, 0.0, 23.6], [1.73, 1.73, 23.6], [-1.73, 5.18, 26.0], [-0.0, 3.46, 26.07], [-0.0, 0.01, 28.54], [1.73, 1.73, 28.56], [1.73, 5.18, 6.55], [-0.0, 3.45, 6.58], [0.0, 3.46, 8.93], [1.72, 5.18, 8.91], [1.73, 5.18, 11.38], [3.46, 3.46, 11.38], [0.0, 3.46, 13.83], [1.73, 5.18, 13.83], [1.73, 5.18, 16.27], [3.46, 3.46, 16.27], [0.0, 3.46, 18.71], [1.73, 5.18, 18.71], [1.73, 5.18, 21.16], [3.46, 3.46, 21.16], [0.0, 3.46, 23.6], [1.73, 5.18, 23.6], [-1.73, 1.73, 26.05], [-3.45, 3.46, 26.07], [0.0, 3.47, 28.54], [1.73, 5.16, 28.26], [1.73, 1.77, 41.24], [-0.12, 1.77, 41.5], [0.11, 5.23, 41.49], [-1.73, 1.77, 40.13], [1.72, 3.3, 40.08], [-1.73, 3.7, 40.08], [1.73, 1.77, 38.79], [-0.21, 1.77, 38.8], [0.21, 5.23, 38.79], [-1.73, 1.77, 37.55], [1.72, 3.26, 37.37], [-1.73, 3.74, 37.37], [1.73, 1.78, 35.96], [-0.22, 1.77, 35.96], [0.22, 5.23, 35.96], [-1.73, 1.77, 34.52], [1.73, 3.32, 34.68], [-1.73, 3.69, 34.68], [1.73, 1.78, 33.39], [-0.2, 1.77, 33.26], [0.2, 5.23, 33.26], [-1.73, 1.77, 31.97], [1.73, 3.23, 32.0], [-1.73, 3.77, 32.0], [1.73, 1.75, 30.49], [-0.16, 1.77, 30.58], [0.16, 5.23, 30.58]], "largest_force_eV_per_A": 0.019}, "notes_on_the_results": {"warnings": ["The Fermi level has reached r²SCAN's own conduction band, whose carriers hold it back, so the barriers are less sure. The edges are read just behind the relaxed atoms."]}, "run_times": ["structure search with the learned potential PET-MAD and D3 (67 atoms): 114 s on 16 vCPUs (Intel Xeon).", "r²SCAN+rVV10 potentials and edges of a bulk crystal in our DFT code (2 atoms): 4 s on 16 vCPUs (AMD EPYC).", "HSE06 band edges of a bulk crystal in our DFT code (2 atoms): 5 s on 16 vCPUs (AMD EPYC).", "r²SCAN+rVV10 relaxation of a slab in our DFT code, 3 runs (27 to 67 atoms): 19 to 270 s each on 16 vCPUs (AMD EPYC, Intel Xeon).", "r²SCAN+rVV10 single point of a slab in our DFT code, 3 runs (27 to 67 atoms): 29 to 197 s each on 16 vCPUs (AMD EPYC)."]}